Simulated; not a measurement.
{"formula": "RbCuPdS5", "space_group": "P2_1/m", "property": "Bader charges", "method": {"name": "r²SCAN, with Bader's analysis of the density", "program": "our DFT code", "known_error": "In our tests on over 100 crystals, our DFT code's and VASP's mean charges of an element differed by 0.01 e in the median, and by about 0.3 e at most, in perchlorates, where our DFT code's match a calculation with all the electrons."}, "notes": ["Sites are numbered by element in the order of the structure's list, and are given only where an element's atoms differ by 0.05 e or more.", "A Bader charge is not an oxidation state: in a salt it's usually smaller, and in an alloy it also counts how the atoms share the space.", "Our own script averages the atoms' charges, and gives any maximum of the density on a bond between two like atoms of a non-metal or metalloid to those atoms.", "The remaining notes are on the crystal's structure and ground state.", "r²SCAN puts Cu's and Ag's filled d levels too high, so such a compound's gap is typically 0.6 to 1.1 eV too narrow, and can close."], "values": {"mean_charges_e": {"Rb": 0.83, "Cu": 0.55, "Pd": 0.3, "S": -0.34}, "charges_of_unlike_sites_e": {"S1": -0.14, "S2": -0.54, "S3": -0.29, "S4": -0.36}, "mean_basin_volumes_Å3": {"Rb": 27.6, "Cu": 13.2, "Pd": 19.9, "S": 23.5}}, "structure": {"cell": {"a": 6.123, "b": 6.813, "c": 8.709, "beta": 101.57}, "sites": [["Rb", "2e", 0.2308, 0.25, 0.4442], ["Cu", "2e", 0.4155, 0.25, 0.8894], ["Pd", "2a", 0, 0, 0], ["S", "2e", 0.5638, 0.25, 0.1535], ["S", "2e", 0.7822, 0.25, 0.6194], ["S", "2e", 0.7815, 0.25, 0.8536], ["S", "4f", 0.2113, 0.5149, 0.8007]], "relaxed_in": "r²SCAN", "starting_structure": "a guess, made by putting other elements into another crystal's structure, and relaxing or resizing it with learned potentials"}, "ground_state": {"method": "r²SCAN", "program": "our DFT code", "energy_above_hull_meV_per_atom": 0, "magnetic_order": "none"}, "run_times": {"this_property": ["Our DFT code, r²SCAN single point with Bader charges (16 atoms, 120 k-points): 20 s on 16 vCPUs (Intel Xeon)."]}}